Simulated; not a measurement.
{"material": "Pnma Ca₃AsN(110) on P-3m1 La₂O₃(0001)", "family": "junctions of semiconductors and insulators", "design": {"substrate": "La2O3", "film": "Ca3AsN", "fit": 1}, "method": "One abrupt interface between two stoichiometric slabs in vacuum, at 0 K, with the film strained to the substrate. Indices are on the axes of each space group's standard setting. Each crystal was relaxed beforehand in r²SCAN+rVV10 in VASP. The learned potential PET-MAD ranked its faces and endings, and with D3 chose the arrangement, and but for magnetic metals and some other magnets set the film's thinning and inner displacements and each slab's far face, which DFT holds as they are. r²SCAN+rVV10 in our DFT code (PAW, 480 eV, dipole correction) relaxed up to 6 Å on each side of the interface, and the same atoms of each slab alone, for up to three pairs of endings. The values are those of the pair with the highest work of separation less the cost of its two cuts, which is the potential's less what the bare slabs gain in DFT. Band edges are those of the unstrained bulk crystals in HSE06, plus any spin–orbit shift from r²SCAN in VASP, lined up by the atoms' potentials in each slab's middle, and followed to the interface along any field there.", "check_against_measurements": {"summary": "The valence offsets were compared with published measurements on 103 pairs, whatever face was measured, and the conduction offsets on 40, many of them derived from measured gaps. They were 0.91 and 0.93 eV off (root mean square). Half of the valence offsets were within 0.38 eV, but 19 missed by over 1 eV, and the worst by 3.9 eV. Sorted afterwards, those with a face that is said to be made neutral by a partly filled plane, or with a warning of a field, did no better than predicting no change, and those with a gap of over 6 eV were about 1.2 eV off. The work and the dipole are unchecked. About a fifth of the library was added after this comparison: most of its magnets, ordered alloys and semimetals, every crystal of over 24 atoms, and those with Pr, Nd or a noble gas.", "properties": {"valence offset": {"bar": "missed, with a mean error in a change of 0.92 eV, against a bar of 0.35 and 1.76 for predicting no change", "least_change_taken_as_resolved": "0.95 eV"}, "conduction offset": {"bar": "missed, with a mean error in a change of 0.70 eV, against a bar of 0.35 and 1.42 for predicting no change", "least_change_taken_as_resolved": "0.95 eV"}}}, "warnings": ["Nothing tests how far the two crystals would react in time, or whether this interface could be grown. Other faces, endings or oxygen contents can give very different values."], "caution": "Some of these results are doubtful; see the notes after them.", "substrate": {"formula": "La2O3", "space_group": "P-3m1", "lattice_lengths_A": [3.924, 3.924, 6.077], "face": "(0001)", "cells_in_the_ending": 1, "outer_planes_before_relaxing": "O, La at 0.7 Å, O at 2.1 Å", "on_the_relaxed_bare_face": "each element's outermost atom lies at a depth of 0.0 Å for O and 0.6 Å for La", "hse06_gap_eV": 5.27, "r2scan_rvv10_gap_without_spin_orbit_coupling_eV": 4.18, "spin_orbit_coupling_included": true, "bare_ionisation_energy_eV": 6.37, "bare_electron_affinity_eV": 1.09}, "film": {"formula": "Ca3AsN", "space_group": "Pnma", "lattice_lengths_A": [6.69, 9.496, 6.699], "face": "(110)", "cells_in_the_ending": 1, "outer_planes_before_relaxing": "Ca₂As, Ca at 0.3 Å, N₂ at 1.4 Å, Ca₄As at 2.7 Å (the cut goes through a plane of Ca₅As₂, and leaves it partly filled, with Ca₂As)", "on_the_relaxed_bare_face": "each element's outermost atom lies at a depth of 0.0 Å for Ca, 0.0 Å for As and 1.2 Å for N", "note": "The lattice lengths are the unstrained crystal's, and the bare levels the strained film's.", "hse06_gap_eV": 1.63, "r2scan_rvv10_gap_without_spin_orbit_coupling_eV": 1.2, "spin_orbit_coupling_included": true, "bare_ionisation_energy_eV": 2.89, "bare_electron_affinity_eV": 1.26}, "fit": "1 cell of Ca₃AsN(110) on 6 of La₂O₃(0001), with [001] along [1-100], in 80.0 Å² and 180 atoms; the film is strained by +1.5% and +1.4% in the plane and −0.6% along its normal", "values": {"valence_offset_eV": 3.2, "conduction_offset_eV": -0.44, "work_of_separation_J_per_m2": 0.83, "shortest_distance_across_A": 2.27, "interface_dipole_eV": -0.28, "alignment": "straddling (type I), with the lower conduction edge in Ca₃AsN and the higher valence edge in Ca₃AsN"}, "standard_errors": {"work_of_separation_J_per_m2": 0.05, "valence_offset_eV": 0.21, "conduction_offset_eV": 0.21, "interface_dipole_eV": 0.11, "shortest_distance_across_A": 0.03}, "definitions": {"valence_offset_eV": "The film's valence edge less the substrate's.", "conduction_offset_eV": "The film's conduction edge less the substrate's.", "work_of_separation_J_per_m2": "The energy to part the interface into two relaxed slabs, with the film still strained.", "shortest_distance_across_A": "The shortest distance between an atom of the substrate and one of the film.", "interface_dipole_eV": "How far joining raises the film's levels against the substrate's, from where a common vacuum level puts them.", "standard_errors": "Rough allowances for tied endings, a field in a slab, charge in r²SCAN's bands or a semimetal's gap on the k-mesh. They aren't statistical, and leave out the method's own error."}, "search": ["the learned potential PET-MAD, with D3's dispersion, relaxed 32 placings of 2 pairs of endings, and has a work of separation of 0.94 J/m² for this one", "La₂O₃ ends, before relaxing and in one cell of its face, in O, La at 0.7 Å, O at 2.1 Å", "Ca₃AsN ends, before relaxing and in one cell of its face, in Ca₂As, Ca at 0.3 Å, N₂ at 1.4 Å, Ca₄As at 2.7 Å (the cut goes through a plane of Ca₅As₂, and leaves it partly filled, with Ca₂As)"], "other_endings": ["in the same DFT with Ca₃AsN ending in Ca₃As, N₂ at 1.4 Å, Ca₄As at 2.7 Å, Ca₂As at 2.9 Å (the cut goes through a plane of Ca₆As₂, and leaves it partly filled, with Ca₃As), which ranks 0.02 J/m² behind: valence offset +3.61 eV, conduction offset −0.03 eV, dipole −0.06 eV and work of separation 0.72 J/m², with a bare ionisation energy of 2.70 eV for Ca₃AsN and Ca–O nearest across (its joined cell's furthest atom, of O, moved 1.18 Å)", "another pair of endings ties with the first, in this ranking or in the potential's alone, so its values could have come first"], "bonding": "shortest distance across 2.27 Å (Ca–O, the film's atom first); contacts within 1.17 times their covalent radii and 0.7 Å of both atoms' shortest: Ca–O 3.7 per nm² at 2.27–2.28 Å, As–La 2.5 per nm² at 3.19–3.49 Å", "structure": {"cell_A": [[0.0, 6.797, 0.0], [-11.772, 0.0, 0.0], [0.0, 0.0, 56.0]], "symbols": "O La O La O O La O La O O La O La O O La O La O O La O La O O La O La O O La O La O O La O La O O La O La O O La O La O O La O La O O La O La O O La O La O O La O La O O La O La O O La O La O O La O La O O La O La O Ca Ca As Ca N N Ca As Ca Ca Ca Ca As Ca N N Ca As Ca Ca Ca Ca As Ca N N Ca As Ca Ca Ca Ca As Ca N N Ca As Ca Ca Ca Ca As Ca N N Ca As Ca Ca Ca Ca As Ca N N Ca As Ca Ca Ca Ca As Ca N N Ca As Ca Ca Ca Ca As Ca N N Ca As Ca Ca Ca Ca As Ca N N Ca As Ca Ca", "substrate_atoms": 90, "positions_from_the_learned_potential_A": [[-7.85, 2.26, 6.65], [-5.89, 1.13, 7.27], [-7.85, 0.01, 8.81], [-7.85, 2.26, 10.3], [-5.88, 1.13, 10.98], [-7.85, 2.27, 12.74], [-5.89, 1.13, 13.4], [-7.85, 0.0, 14.89], [-7.85, 2.27, 16.38], [-5.89, 1.13, 17.04], [-7.85, 2.21, 19.01], [-5.8, 1.16, 19.51], [-8.19, 6.48, 21.25], [-7.97, 2.13, 22.31], [-5.8, 1.23, 22.01], [-9.81, 5.66, 6.65], [-7.85, 4.53, 7.27], [-9.81, 3.4, 8.81], [-9.81, 5.66, 10.3], [-7.85, 4.53, 10.98], [-9.81, 5.66, 12.74], [-7.85, 4.53, 13.4], [-9.81, 3.4, 14.89], [-9.81, 5.66, 16.38], [-7.85, 4.53, 17.04], [-9.83, 5.66, 18.8], [-7.86, 4.55, 19.5], [-9.83, 3.36, 21.1], [-9.74, 5.57, 22.85], [-7.85, 4.15, 23.41], [-3.93, 2.26, 6.65], [-1.96, 1.13, 7.27], [-3.92, 0.01, 8.81], [-3.93, 2.26, 10.3], [-1.96, 1.13, 10.98], [-3.92, 2.27, 12.74], [-1.96, 1.13, 13.4], [-3.92, 0.0, 14.89], [-3.92, 2.27, 16.38], [-1.96, 1.13, 17.04], [-3.92, 2.26, 18.84], [-1.99, 1.07, 19.46], [-3.63, 6.59, 20.87], [-3.93, 2.49, 22.66], [-2.08, 1.21, 23.25], [-5.89, 5.66, 6.65], [-3.93, 4.53, 7.27], [-5.88, 3.4, 8.81], [-5.89, 5.66, 10.3], [-3.92, 4.53, 10.98], [-5.89, 5.66, 12.74], [-3.92, 4.53, 13.4], [-5.89, 3.4, 14.89], [-5.89, 5.66, 16.38], [-3.92, 4.53, 17.04], [-5.93, 5.74, 18.83], [-3.93, 4.57, 19.47], [-5.83, 3.83, 21.01], [-5.98, 5.72, 22.4], [-3.95, 4.8, 23.41], [-0.0, 2.26, 6.65], [-9.81, 1.13, 7.27], [-11.77, 0.01, 8.81], [-0.0, 2.26, 10.3], [-9.81, 1.13, 10.98], [-0.0, 2.27, 12.74], [-9.81, 1.13, 13.4], [0.0, 0.0, 14.89], [-0.0, 2.27, 16.38], [-9.81, 1.13, 17.04], [-0.01, 2.29, 18.87], [-9.88, 1.09, 19.49], [-0.12, 0.05, 21.0], [-0.13, 2.31, 22.45], [-9.98, 1.19, 23.28], [-1.96, 5.66, 6.65], [-0.0, 4.53, 7.27], [-1.96, 3.4, 8.81], [-1.96, 5.66, 10.3], [-11.77, 4.53, 10.98], [-1.96, 5.66, 12.74], [-0.0, 4.53, 13.4], [-1.96, 3.4, 14.89], [-1.96, 5.66, 16.38], [-0.0, 4.53, 17.04], [-1.9, 5.63, 18.77], [-11.75, 4.55, 19.46], [-2.16, 3.44, 21.2], [-1.94, 5.78, 22.43], [-0.02, 4.49, 23.28], [-9.5, 1.1, 49.06], [-6.82, 3.12, 49.18], [-6.78, 0.04, 49.2], [-4.06, 5.87, 49.35], [-8.77, 3.04, 48.14], [-2.94, 0.16, 47.93], [-2.16, 2.14, 47.31], [-10.6, 6.74, 46.58], [-8.01, 1.73, 46.41], [-4.91, 0.44, 46.71], [-10.61, 3.73, 46.82], [-7.65, 5.2, 46.84], [-4.9, 3.6, 46.72], [-1.78, 5.62, 46.56], [-6.81, 0.09, 45.28], [-0.94, 3.47, 45.62], [-11.74, 1.58, 44.39], [-8.85, 3.49, 44.05], [-6.1, 1.95, 43.99], [-2.94, 3.28, 44.21], [-8.77, 6.55, 43.99], [-5.57, 5.38, 44.01], [-2.84, 0.07, 44.01], [-11.74, 4.97, 43.82], [-4.86, 3.47, 42.72], [-10.74, 0.07, 42.72], [-9.75, 1.97, 41.62], [-6.87, 0.08, 41.42], [-4.15, 1.57, 41.42], [-0.95, 0.32, 41.38], [-6.81, 3.72, 41.33], [-3.61, 4.97, 41.29], [-0.89, 3.47, 41.29], [-9.79, 5.37, 41.1], [-2.9, 0.08, 40.0], [-8.79, 3.47, 40.0], [-7.79, 1.58, 38.9], [-4.92, 3.48, 38.7], [-2.2, 1.99, 38.71], [-10.77, 3.23, 38.66], [-4.85, 6.63, 38.62], [-1.66, 5.38, 38.58], [-10.7, 0.07, 38.57], [-7.84, 4.97, 38.39], [-0.95, 3.47, 37.28], [-6.84, 0.07, 37.28], [-5.84, 1.97, 36.18], [-2.97, 0.08, 35.99], [-0.24, 1.57, 35.99], [-8.82, 0.32, 35.95], [-2.9, 3.72, 35.9], [-11.48, 4.97, 35.86], [-8.76, 3.47, 35.86], [-5.88, 5.37, 35.67], [-10.77, 0.08, 34.56], [-4.89, 3.47, 34.57], [-3.89, 1.58, 33.46], [-1.02, 3.48, 33.27], [-10.06, 1.99, 33.27], [-6.87, 3.23, 33.23], [-0.95, 6.63, 33.18], [-9.53, 5.38, 33.14], [-6.8, 0.07, 33.14], [-3.93, 4.97, 32.95], [-8.82, 3.47, 31.85], [-2.93, 0.07, 31.85], [-1.94, 1.97, 30.75], [-10.8, 0.08, 30.69], [-8.07, 1.66, 30.45], [-4.9, 0.41, 30.57], [-10.75, 3.72, 30.35], [-7.61, 5.07, 30.6], [-4.84, 3.42, 30.57], [-1.94, 5.35, 30.2], [-6.85, 0.05, 29.22], [-0.98, 3.45, 28.95], [-0.07, 1.3, 28.13], [-8.84, 3.37, 27.9], [-5.98, 1.72, 27.6], [-3.04, 3.09, 27.75], [-8.75, 6.44, 27.81], [-5.55, 5.15, 28.25], [-3.03, 0.13, 27.99], [-11.64, 4.86, 27.14], [-4.98, 3.76, 26.56], [-10.71, 0.02, 26.7], [-9.64, 1.46, 25.48], [-6.9, 0.27, 25.16], [-7.06, 3.97, 25.51], [-4.14, 5.61, 25.5]], "relaxed_positions_A": [[-7.85, 2.26, 6.65], [-5.89, 1.13, 7.27], [-7.85, 0.01, 8.81], [-7.85, 2.26, 10.3], [-5.88, 1.13, 10.98], [-7.85, 2.27, 12.74], [-5.89, 1.13, 13.4], [-7.85, 0.0, 14.89], [-7.85, 2.27, 16.38], [-5.89, 1.13, 17.04], [-7.84, 2.21, 18.99], [-5.8, 1.16, 19.52], [-8.18, 6.5, 21.21], [-7.94, 2.13, 22.35], [-5.78, 1.23, 22.02], [-9.81, 5.66, 6.65], [-7.85, 4.53, 7.27], [-9.81, 3.4, 8.81], [-9.81, 5.66, 10.3], [-7.85, 4.53, 10.98], [-9.81, 5.66, 12.74], [-7.85, 4.53, 13.4], [-9.81, 3.4, 14.89], [-9.81, 5.66, 16.38], [-7.85, 4.53, 17.04], [-9.83, 5.66, 18.79], [-7.86, 4.54, 19.52], [-9.83, 3.32, 21.04], [-9.73, 5.61, 22.87], [-7.84, 4.17, 23.39], [-3.93, 2.26, 6.65], [-1.96, 1.13, 7.27], [-3.92, 0.01, 8.81], [-3.93, 2.26, 10.3], [-1.96, 1.13, 10.98], [-3.92, 2.27, 12.74], [-1.96, 1.13, 13.4], [-3.92, 0.0, 14.89], [-3.92, 2.27, 16.38], [-1.96, 1.13, 17.04], [-3.92, 2.26, 18.83], [-1.98, 1.08, 19.48], [-3.64, 6.59, 20.85], [-3.92, 2.48, 22.68], [-2.08, 1.22, 23.17], [-5.89, 5.66, 6.65], [-3.93, 4.53, 7.27], [-5.88, 3.4, 8.81], [-5.89, 5.66, 10.3], [-3.92, 4.53, 10.98], [-5.89, 5.66, 12.74], [-3.92, 4.53, 13.4], [-5.89, 3.4, 14.89], [-5.89, 5.66, 16.38], [-3.92, 4.53, 17.04], [-5.93, 5.74, 18.83], [-3.93, 4.57, 19.49], [-5.84, 3.81, 20.99], [-5.96, 5.72, 22.41], [-3.92, 4.8, 23.4], [-0.0, 2.26, 6.65], [-9.81, 1.13, 7.27], [-11.77, 0.01, 8.81], [-0.0, 2.26, 10.3], [-9.81, 1.13, 10.98], [0.0, 2.27, 12.74], [-9.81, 1.13, 13.4], [0.0, 0.0, 14.89], [0.0, 2.27, 16.38], [-9.81, 1.13, 17.04], [-0.01, 2.29, 18.86], [-9.87, 1.09, 19.51], [-0.11, 0.05, 20.98], [-0.11, 2.31, 22.44], [-9.98, 1.2, 23.27], [-1.96, 5.66, 6.65], [-0.0, 4.53, 7.27], [-1.96, 3.4, 8.81], [-1.96, 5.66, 10.3], [-11.77, 4.53, 10.98], [-1.96, 5.66, 12.74], [0.0, 4.53, 13.4], [-1.96, 3.4, 14.89], [-1.96, 5.66, 16.38], [0.0, 4.53, 17.04], [-1.9, 5.63, 18.76], [-11.75, 4.55, 19.48], [-2.12, 3.46, 21.16], [-1.93, 5.77, 22.44], [-0.01, 4.51, 23.2], [-9.51, 1.09, 49.09], [-6.83, 3.11, 49.21], [-6.79, 0.03, 49.23], [-4.06, 5.85, 49.38], [-8.78, 3.03, 48.17], [-2.95, 0.14, 47.96], [-2.17, 2.13, 47.34], [-10.61, 6.73, 46.61], [-8.02, 1.72, 46.44], [-4.91, 0.43, 46.74], [-10.62, 3.72, 46.85], [-7.66, 5.19, 46.86], [-4.91, 3.59, 46.75], [-1.79, 5.61, 46.58], [-6.81, 0.07, 45.31], [-0.95, 3.46, 45.65], [-11.75, 1.57, 44.42], [-8.85, 3.48, 44.08], [-6.11, 1.94, 44.02], [-2.94, 3.27, 44.24], [-8.78, 6.54, 44.02], [-5.57, 5.37, 44.04], [-2.84, 0.06, 44.04], [-11.75, 4.96, 43.85], [-4.87, 3.46, 42.75], [-10.75, 0.06, 42.75], [-9.75, 1.96, 41.64], [-6.88, 0.07, 41.45], [-4.15, 1.56, 41.45], [-0.96, 0.3, 41.41], [-6.81, 3.71, 41.36], [-3.62, 4.95, 41.32], [-0.9, 3.46, 41.32], [-9.8, 5.36, 41.13], [-2.91, 0.06, 40.03], [-8.8, 3.46, 40.03], [-7.8, 1.57, 38.92], [-4.93, 3.47, 38.73], [-2.2, 1.97, 38.74], [-10.78, 3.22, 38.69], [-4.86, 6.62, 38.64], [-1.67, 5.37, 38.6], [-10.71, 0.06, 38.6], [-7.84, 4.96, 38.41], [-0.96, 3.46, 37.31], [-6.84, 0.06, 37.31], [-5.85, 1.96, 36.21], [-2.98, 0.07, 36.02], [-0.25, 1.56, 36.02], [-8.83, 0.3, 35.97], [-2.91, 3.71, 35.93], [-11.49, 4.95, 35.89], [-8.77, 3.46, 35.89], [-5.89, 5.36, 35.7], [-10.78, 0.06, 34.59], [-4.9, 3.46, 34.59], [-3.89, 1.57, 33.49], [-1.02, 3.47, 33.3], [-10.07, 1.97, 33.3], [-6.88, 3.22, 33.26], [-0.95, 6.62, 33.21], [-9.54, 5.37, 33.17], [-6.81, 0.06, 33.17], [-3.94, 4.96, 32.98], [-8.83, 3.46, 31.88], [-2.94, 0.06, 31.88], [-1.94, 1.96, 30.77], [-10.8, 0.05, 30.67], [-8.08, 1.65, 30.49], [-4.91, 0.41, 30.6], [-10.76, 3.7, 30.39], [-7.62, 5.07, 30.64], [-4.86, 3.41, 30.56], [-1.95, 5.35, 30.23], [-6.86, 0.05, 29.22], [-0.99, 3.44, 28.97], [-0.08, 1.31, 28.13], [-8.87, 3.35, 27.88], [-6.01, 1.71, 27.62], [-3.07, 3.1, 27.82], [-8.79, 6.43, 27.87], [-5.56, 5.15, 28.28], [-3.03, 0.11, 27.98], [-11.68, 4.86, 27.21], [-5.01, 3.77, 26.55], [-10.72, 0.01, 26.68], [-9.63, 1.46, 25.49], [-6.91, 0.29, 25.13], [-7.09, 4.01, 25.53], [-4.12, 5.59, 25.52]], "largest_force_eV_per_A": 0.063}, "notes_on_the_results": {"warnings": ["Ca₃AsN's bare levels, and so the dipole, are those of its partly filled plane, and may be far from a real surface's. So may the line-up, where the crystals hardly bond."]}, "run_times": ["structure search with the learned potential PET-MAD and D3 (180 atoms): 385 s on 16 vCPUs (AMD EPYC).", "r²SCAN+rVV10 potentials and edges of a bulk crystal in our DFT code, 2 runs (5 to 20 atoms): 6 to 7 s each on 16 vCPUs (AMD EPYC).", "HSE06 band edges of a bulk crystal in our DFT code (5 atoms): 7 s on 16 vCPUs (AMD EPYC).", "HSE06 band edges of a bulk crystal in our DFT code (20 atoms): 8 s on 60 vCPUs (AMD EPYC).", "r²SCAN+rVV10 relaxation of a slab in our DFT code, 5 runs (90 to 180 atoms): 110 to 1,750 s each on 16 vCPUs (AMD EPYC, Intel Xeon).", "r²SCAN+rVV10 single point of a slab in our DFT code, 5 runs (90 to 180 atoms): 49 to 386 s each on 16 vCPUs (AMD EPYC, Intel Xeon)."]}